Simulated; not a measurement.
{"series": "Paramagnetic pairs with In on a site of Sn in rutile SnO₂, at the charge +1", "what_changes": "its partner (a small v is a vacancy)", "about": "These values are gathered from the members' own records, and the series may have further members that aren't given here. A pair of members is compared in the methods that have both. The methods disagree on it if two put it in opposite orders, each by more than any stated margin, and it's otherwise too close to tell if one is within that margin. Signs are counted likewise. A percentage is null where the mean size is within the margin. Agreement between methods doesn't show that they're right.", "quantities": [{"quantity": "the principal hyperfine coupling of ¹⁷O, for the shell and along the axis where it's largest in HSE06, in MHz", "methods_and_checks": ["These are calculated by DFT in VASP, in HSE06, a dielectric-dependent PBE0, r²SCAN and PBEsol, all at HSE06's static structure, with no spin–orbit coupling. Even in the hybrids, a small isotropic part can be off by tens of per cent or more for that reason, as each record's tests on radicals show. Each cell has one k-point. For the same spin density a coupling goes as 1/S. Against measured couplings, HSE06's median error in size was 7% for nuclei other than transition-metal guests' own, which passed our check, and 39% for those, which missed it: d³ and d⁵ ions were too small, and the d⁷ and d⁸ ions of Co, Ni and Cu too large."], "members": [{"member": "F_O, S = 1/2", "HSE06": -315.0, "DD-PBE0": -314.0, "r²SCAN": -277.0, "PBEsol": -140.0}, {"member": "H_i, S = 1/2", "HSE06": -315.0, "DD-PBE0": -314.0, "r²SCAN": -278.0, "PBEsol": -141.0}, {"member": "In_Sn, S = 3/2", "note": "another state is close; perhaps not the lowest state", "HSE06": -105.0, "DD-PBE0": -105.0, "r²SCAN": -115.0, "PBEsol": -67.8}, {"member": "Nb_Sn, S = 1/2", "HSE06": -314.0, "DD-PBE0": -313.0, "r²SCAN": -265.0, "PBEsol": -137.0}, {"member": "Sb_Sn, S = 1/2", "HSE06": -314.0, "DD-PBE0": -313.0, "r²SCAN": -265.0, "PBEsol": -137.0}], "agreement": {"margin": 1.0, "all methods": {"on_each_member's_sign": {"agree": 5, "disagree": 0}, "on_each_pair's_order": {"agree": 4, "disagree": 0, "too_close_to_tell": 6}}, "DD-PBE0 against HSE06": {"on_each_member's_sign": {"agree": 5, "disagree": 0}, "on_each_pair's_order": {"agree": 4, "disagree": 0, "too_close_to_tell": 6}, "mean_difference": 0.8, "mean_absolute_difference_as_percent_of_the_mean_size": 0.3, "mean_absolute_difference_in_changes_between_members_as_percent_of_their_mean_size": 0.5}, "r²SCAN against HSE06": {"on_each_member's_sign": {"agree": 5, "disagree": 0}, "on_each_pair's_order": {"agree": 4, "disagree": 0, "too_close_to_tell": 6}, "mean_difference": 32.6, "mean_absolute_difference_as_percent_of_the_mean_size": 13.4, "mean_absolute_difference_in_changes_between_members_as_percent_of_their_mean_size": 30.9}, "PBEsol against HSE06": {"on_each_member's_sign": {"agree": 5, "disagree": 0}, "on_each_pair's_order": {"agree": 4, "disagree": 0, "too_close_to_tell": 6}, "mean_difference": 148.0, "mean_absolute_difference_as_percent_of_the_mean_size": 54.3, "mean_absolute_difference_in_changes_between_members_as_percent_of_their_mean_size": 67.1}}}, {"quantity": "the principal hyperfine coupling of ¹¹⁹Sn, for the shell and along the axis where it's largest in HSE06, in MHz", "methods_and_checks": ["These are calculated by DFT in VASP, in HSE06, a dielectric-dependent PBE0, r²SCAN and PBEsol, all at HSE06's static structure, with no spin–orbit coupling. Even in the hybrids, a small isotropic part can be off by tens of per cent or more for that reason, as each record's tests on radicals show. Each cell has one k-point. For the same spin density a coupling goes as 1/S. Against measured couplings, HSE06's median error in size was 7% for nuclei other than transition-metal guests' own, which passed our check, and 39% for those, which missed it: d³ and d⁵ ions were too small, and the d⁷ and d⁸ ions of Co, Ni and Cu too large."], "members": [{"member": "F_O, S = 1/2", "HSE06": 118.0, "DD-PBE0": 118.0, "r²SCAN": 133.0, "PBEsol": 137.0}, {"member": "H_i, S = 1/2", "HSE06": 119.0, "DD-PBE0": 119.0, "r²SCAN": 132.0, "PBEsol": 129.0}, {"member": "In_Sn, S = 3/2", "note": "another state is close; perhaps not the lowest state", "HSE06": 52.2, "DD-PBE0": 51.9, "r²SCAN": 57.5, "PBEsol": 70.4}, {"member": "Nb_Sn, S = 1/2", "HSE06": 122.0, "DD-PBE0": 122.0, "r²SCAN": 136.0, "PBEsol": 131.0}, {"member": "Sb_Sn, S = 1/2", "HSE06": 124.0, "DD-PBE0": 124.0, "r²SCAN": 138.0, "PBEsol": 131.0}], "agreement": {"margin": 1.0, "all methods": {"on_each_member's_sign": {"agree": 5, "disagree": 0}, "on_each_pair's_order": {"agree": 6, "disagree": 2, "too_close_to_tell": 2}}, "DD-PBE0 against HSE06": {"on_each_member's_sign": {"agree": 5, "disagree": 0}, "on_each_pair's_order": {"agree": 9, "disagree": 0, "too_close_to_tell": 1}, "mean_difference": -0.06, "mean_absolute_difference_as_percent_of_the_mean_size": 0.1, "mean_absolute_difference_in_changes_between_members_as_percent_of_their_mean_size": 0.4}, "r²SCAN against HSE06": {"on_each_member's_sign": {"agree": 5, "disagree": 0}, "on_each_pair's_order": {"agree": 9, "disagree": 0, "too_close_to_tell": 1}, "mean_difference": 12.3, "mean_absolute_difference_as_percent_of_the_mean_size": 11.5, "mean_absolute_difference_in_changes_between_members_as_percent_of_their_mean_size": 13.8}, "PBEsol against HSE06": {"on_each_member's_sign": {"agree": 5, "disagree": 0}, "on_each_pair's_order": {"agree": 6, "disagree": 2, "too_close_to_tell": 2}, "mean_difference": 12.6, "mean_absolute_difference_as_percent_of_the_mean_size": 11.8, "mean_absolute_difference_in_changes_between_members_as_percent_of_their_mean_size": 22.5}}}]}